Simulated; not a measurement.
{"film": "amorphous In–Ga–Zn oxide (In:Ga:Zn = 1:4:1)", "defect": "one H in an oxygen vacancy", "series": "Single H atoms in oxygen vacancies in amorphous In–Ga–Zn oxide (In:Ga:Zn = 1:4:1), from site to site", "method": "Plane-wave PAW DFT in our DFT code, at the one k-point (¼, ¼, ¼) and at the film's own fixed lattice. r²SCAN found the structures, with the middle of a smooth cutoff at 330 eV in the searches and then at 540 eV. HSE06, DD-PBE0 and HISS are single points at those structures, at 510 eV. DD-PBE0 has 1/ε∞ = 0.294 of exact exchange, by the film's calculated ε∞, and HISS is a double range-separated hybrid. An even number of electrons was relaxed without spin, and then tested for a lower magnetic state in r²SCAN, but in the hybrids only at saddles with a narrow gap. \"HSE06, relaxed\" is no single point, but has each structure converged again in HSE06. At each charge DFT relaxed starting structures about the site, and for a full shell that stayed there a learned potential proposed more. The lowest form at the site was taken, which needn't be the lowest in the cell. Where hops were searched, it then settled, step by step, into any lower minimum that it reaches with its electrons kept, either over less than 0.2 eV or, if that minimum is no hop away, by a way no higher than its lowest hop. Values are for the settled form unless they say otherwise. Only forms with the H on metal were searched, and a hydroxyl beside trapped electrons may lie lower. Further electrons count as the defect's if a metal within 4.2 Å of the H has a good share of them, so their trap may be a new bond beside it. Some starts at −1 moved metals or an O by 1 to 3 Å to make room for one, and how fast such a form arises is unknown. The learned potential followed up only the first round of those starts, and only where that gave a new or lower form. A hop moves an O or H by over 1.5 Å to another site, or changes what an H is bonded to. It keeps any trapped electrons at every minimum and saddle on its way, and in r²SCAN has a barrier back of at least 0.15 eV. Its barrier is r²SCAN's highest saddle over the start, with no zero-point energy or correction for images. Where it has several, those within 0.1 eV of that one were tested too, and some lower ones, as where its prefactor is large. Its rate adds the waiting time over any of them that lengthens the wait by a quarter or more in some method. An untested one may still be the slowest. A rate is along that one way, and counts no time in any minimum but the start. A hop's end may fall further. A single hop may be undone, so these aren't the activation energies of diffusion. Climbing-image nudged elastic bands (NEBs) ran towards the likeliest neighbouring minima. A saddle was sought at each hump, and any that converged was relaxed down both sides, until saddles, or NEBs with no hump, joined the two ends, or a few rounds had run. The lowest hops found are given, with each sort of end in turn. Rates are from harmonic transition-state theory with quantum modes and no thermal expansion, times Skodje and Truhlar's tunnelling factor for a parabolic barrier. A prefactor is one saddle's rate divided by exp(−barrier/kT), so it includes the zero-point energy, which the barrier leaves out. Every method's rate has r²SCAN's prefactor, in which any other mode within 15 cm⁻¹ of zero counts as 15. The modes are the whole cell's, at the lower cutoff. Structures and charges are r²SCAN's. In, Ga and Zn count as bonded to O within 2.65, 2.35 and 2.5 Å, and to H within 2.45, 2.2 and 2.25. A bond to O is broken or made if it passes that by 0.15 Å on both sides. Coordinates are in Å from the O, the vacant site, the H or the middle of two H.", "film's_making": "The film is modelled by 8 cubic, periodic and stoichiometric cells of 174 atoms, with no surface and no hydrogen of their own. A learned potential cooled each from a melt, at 10 K/ps from 1,900 to 700 K, at no pressure. r²SCAN relaxed the cells to zero pressure, though a cube keeps a shear stress of about 1 GPa, and aged them: it put a vacancy (neutral, and +2) or a proton at each O, or a hydride beside each metal atom, relaxed, undid that and relaxed again, and kept any form that was over 0.04 eV lower with no O–O or metal–metal bond. A wider search can still find lower ones. A sputtered or ALD film isn't made so, and its structure may differ.", "known_errors": "At 34 sites r²SCAN's search was repeated with twice the effort and another seed. Of their 50 lowest barriers, 37 stayed within 0.05 eV. The rest moved by a median of 24%, and three several-fold, mostly as the defect began in another form. At the full cutoff and with opposite finite differences, 12 hops' r²SCAN prefactors moved by 0.08 of a decade (root mean square; 20%), but the harmonic approximation itself wasn't tested. Converged again in cells eight times as large, in r²SCAN at the lower cutoff, 61 barriers moved by 0.10 eV (root mean square; 12% of their mean), and most where the defect rearranges the film widely. Nine more had saddles whose filled level lay over r²SCAN's conduction edge or within 0.3 eV of it, and at least four of those ionised. Even with their electrons kept at the defect, the nine fell by 25% on average (17% in HSE06 at those structures), and two by over 75%. At the same structures, 31 r²SCAN barriers differed in VASP by 0.05 eV (root mean square; 6%). Against the RPA at the same structures, 36 barriers of defects with H were on average 12% lower in r²SCAN, and 7 to 8% in HSE06 and DD-PBE0, while HISS's scattered by 12%. For 24 of bare vacancies, the root mean square difference was 5% in HSE06 and DD-PBE0, 10% in r²SCAN and 14% in HISS.", "lab_check": "We found no measured barrier or rate that is known to be this defect's, so these values are unchecked. Models of films' anneals and transistors' drift that were built on like calculations have missed their tests against measurements.", "cell": {"atoms": "In12 Ga48 Zn12 O102", "side_Å": 12.87, "film's_density_g/cm³": 5.53}, "site": "cell 4, site 149 (InGa2Zn), an O that was chosen at random, apart from its cell's others", "charges": [{"charge": "+1", "start": {"vacant_O_site_in_the_perfect_film": {"its_metals_(and_how_many_O_each_has)": "Ga at 1.84 Å (4 O), Zn at 1.97 Å (5 O), Ga at 2.04 Å (6 O), In at 2.23 Å (6 O)", "Bader_charge_e": -1.31, "electron's_potential_energy_over_the_mean_at_O_eV": -0.03}, "hydrogen_is": "H on metal", "hydrogen": [{"nearest_O_Å": 2.637, "its_metals": "Ga at 1.62 Å (3 O), Zn at 1.76 Å (4 O)", "Bader_charge_e": -0.47}]}, "search": "36 relaxations at neighbouring places, 18 NEBs and 22 saddles", "hops": [{"hop": "from H on metal to a hydroxyl", "saddles_on_the_way": 1, "H_moves_Å": [2.42], "film's_change": {"furthest_move": "Ga by 0.39 Å", "bonds_broken": "1 Zn–O"}, "saddle": {"its_unstable_mode_moves_most": "H", "hydrogen": [{"nearest_O_Å": 1.403, "next_O_Å": 2.5, "between_those_O_Å": 2.9, "nearest_O's_metals": "Ga at 1.88 Å (4 O), Ga at 1.88 Å (4 O), Zn at 2.04 Å (5 O)", "its_metals": "Ga at 1.80 Å (3 O), Zn at 1.88 Å (3 O)", "Bader_charge_e": 0.03}], "atoms_within_3.5_Å_of_the_moving_H_xyz": "H 0.00 0.00 0.00; O 0.78 -0.77 0.87; Ga -1.56 -0.34 -0.83; Zn 0.09 1.78 -0.59; Ga 2.36 0.05 0.29; O -0.53 -2.00 -1.40; O -2.40 -0.30 0.81; O 1.90 1.81 0.24; O 2.19 -0.46 -1.53; Zn 0.59 -2.72 0.29; O -1.05 2.51 0.82; Ga 0.50 -0.89 2.73; Ga -2.18 1.41 1.73; O -1.10 -0.02 2.97; In 0.72 -1.12 -2.96; O -0.99 -2.83 1.49", "imaginary_wavenumber_cm⁻¹": 1178}, "end": {"hydrogen_is": "a hydroxyl", "hydrogen": [{"nearest_O_Å": 0.981, "next_O_Å": 2.06, "between_those_O_Å": 2.98, "nearest_O's_metals": "Ga at 1.93 Å (4 O), Ga at 1.94 Å (4 O), Zn at 2.13 Å (5 O)", "Bader_charge_e": 0.6}], "trapped_electrons": {"of_the_highest_filled_level": "Ga with 3 O has 24% (and gains 0.84 e), Zn with 3 O has 17% (and gains 0.34 e)", "closest_of_those_metals": "Ga–Zn at 2.49 Å, against 3.18 in the perfect film"}}, "end_over_the_start_eV": {"r²SCAN": 0.55, "HSE06": 0.48, "DD-PBE0": 0.51, "HISS": 0.61}, "barrier_eV": {"r²SCAN": 1.35, "HSE06": 1.42, "DD-PBE0": 1.5, "HISS": 1.67, "HSE06, relaxed": 1.42}, "barrier's_range_across_methods": {"eV": 0.32, "percent_of_their_mean": 22}, "repeats": [{"method": "Exact exchange with RPA correlation in our DFT code, on r²SCAN's orbitals, with a screening cutoff of 200 eV and at the same k-point and structures. The program warns of so coarse a mesh, but in one InGaZnO₄ cell a 2×2×2 one moved a level and two barriers by under 0.01 eV (about 1% of a barrier).", "barrier_eV": 1.59}], "zero-point_change_eV": -0.09, "rates": {"100 °C": {"prefactor_THz": 210.0, "log10_of_the_rate_per_second": {"r²SCAN": -3.9, "HSE06": -4.9, "DD-PBE0": -5.9, "HISS": -8.3, "HSE06, relaxed": -4.9}, "range_in_decades": 4.4, "H's_rate_over_D's": 3.3}, "250 °C": {"prefactor_THz": 74.0, "log10_of_the_rate_per_second": {"r²SCAN": 0.8, "HSE06": 0.2, "DD-PBE0": -0.5, "HISS": -2.3, "HSE06, relaxed": 0.2}, "range_in_decades": 3.1, "H's_rate_over_D's": 2.1}, "400 °C": {"prefactor_THz": 49.0, "log10_of_the_rate_per_second": {"r²SCAN": 3.6, "HSE06": 3.0, "DD-PBE0": 2.5, "HISS": 1.2, "HSE06, relaxed": 3.0}, "range_in_decades": 2.4, "H's_rate_over_D's": 1.8}}, "notes": ["At the end, relaxing in HSE06 led to another structure, with a move of 0.6 Å, so that has no value."]}, {"hop": "from H on metal to a hydroxyl", "saddles_on_the_way": 1, "H_moves_Å": [2.33], "film's_change": {"furthest_move": "O by 0.91 Å", "move_over_0.5_Å": "1 O", "bonds_broken": "1 Zn–O", "bonds_made": "1 Ga–O"}, "saddle": {"its_unstable_mode_moves_most": "H", "hydrogen": [{"nearest_O_Å": 1.339, "next_O_Å": 2.42, "between_those_O_Å": 2.76, "nearest_O's_metals": "Ga at 1.88 Å (4 O), Ga at 1.96 Å (5 O), Ga at 2.07 Å (5 O)", "its_metals": "Ga at 1.93 Å (3 O), Zn at 2.04 Å (3 O)", "Bader_charge_e": 0.12}], "atoms_within_3.5_Å_of_the_moving_H_xyz": "H 0.00 0.00 0.00; O -0.72 0.69 -0.90; Ga 0.13 -1.80 0.68; Zn 1.78 0.27 0.95; Ga 0.83 0.39 -2.07; O -1.39 -1.94 -0.41; O 1.88 1.40 -0.83; O 0.70 0.97 2.42; Ga -1.88 -0.76 -1.82; Ga -1.43 2.42 -0.97; O -0.60 -1.83 2.36; O -0.34 -0.98 -2.87; Ga -0.43 -0.15 3.31; O 2.35 -0.74 -2.37; Ga 1.52 3.13 -0.13", "imaginary_wavenumber_cm⁻¹": 1324}, "end": {"hydrogen_is": "a hydroxyl", "hydrogen": [{"nearest_O_Å": 0.978, "next_O_Å": 2.28, "between_those_O_Å": 3.24, "nearest_O's_metals": "Ga at 1.95 Å (5 O), Ga at 2.04 Å (5 O), Ga at 2.13 Å (5 O)", "Bader_charge_e": 0.61}], "trapped_electrons": {"of_the_highest_filled_level": "Ga with 3 O has 24% (and gains 0.78 e), Zn with 3 O has 18% (and gains 0.37 e)", "closest_of_those_metals": "Ga–Zn at 2.51 Å, against 3.18 in the perfect film"}}, "end_over_the_start_eV": {"r²SCAN": 0.8, "HSE06": 0.85, "DD-PBE0": 0.95, "HISS": 1.24, "HSE06, relaxed": 0.85}, "barrier_eV": {"r²SCAN": 1.6, "HSE06": 1.64, "DD-PBE0": 1.7, "HISS": 1.89, "HSE06, relaxed": 1.63}, "barrier's_range_across_methods": {"eV": 0.29, "percent_of_their_mean": 17}, "zero-point_change_eV": -0.09, "rates": {"100 °C": {"prefactor_THz": 600.0, "log10_of_the_rate_per_second": {"r²SCAN": -6.8, "HSE06": -7.3, "DD-PBE0": -8.2, "HISS": -10.7, "HSE06, relaxed": -7.3}, "range_in_decades": 3.9, "H's_rate_over_D's": 4.7}, "250 °C": {"prefactor_THz": 160.0, "log10_of_the_rate_per_second": {"r²SCAN": -1.2, "HSE06": -1.6, "DD-PBE0": -2.2, "HISS": -4.0, "HSE06, relaxed": -1.6}, "range_in_decades": 2.8, "H's_rate_over_D's": 2.4}, "400 °C": {"prefactor_THz": 97.0, "log10_of_the_rate_per_second": {"r²SCAN": 2.0, "HSE06": 1.7, "DD-PBE0": 1.2, "HISS": -0.1, "HSE06, relaxed": 1.7}, "range_in_decades": 2.1, "H's_rate_over_D's": 1.9}}}, {"hop": "H moves among the metals", "saddles_on_the_way": 1, "H_moves_Å": [3.5], "film's_change": {"furthest_move": "O by 0.96 Å", "move_over_0.5_Å": "3 O and 1 Ga", "bonds_broken": "1 Zn–O"}, "saddle": {"its_unstable_mode_moves_most": "H", "hydrogen": [{"nearest_O_Å": 1.98, "its_metals": "In at 1.69 Å (3 O)", "Bader_charge_e": -0.22}], "atoms_within_3.5_Å_of_the_moving_H_xyz": "H 0.00 0.00 0.00; In -0.30 -0.54 -1.57; O 1.47 1.16 0.63; O -1.73 -1.76 0.48; O -0.04 -0.16 2.60; O -0.21 1.50 -2.37; Zn -0.26 -2.02 1.98; Zn -0.24 2.64 1.25; Ga -2.78 -0.39 0.97; Ga 2.92 0.56 -0.29; Ga 1.51 0.87 2.47; O 1.00 -1.70 -2.76; O -2.02 -1.52 -2.32; O 2.58 1.14 -2.03", "imaginary_wavenumber_cm⁻¹": 264}, "end": {"hydrogen_is": "H on metal", "hydrogen": [{"nearest_O_Å": 2.333, "its_metals": "Zn at 1.72 Å (4 O), In at 1.92 Å (4 O)", "Bader_charge_e": -0.45}]}, "end_over_the_start_eV": {"r²SCAN": 2.35, "HSE06": 2.37, "DD-PBE0": 2.42, "HISS": 2.59}, "barrier_eV": {"r²SCAN": 2.73, "HSE06": 2.74, "DD-PBE0": 2.79, "HISS": 3.03, "HSE06, relaxed": 2.74}, "barrier's_range_across_methods": {"eV": 0.3, "percent_of_their_mean": 11}, "zero-point_change_eV": -0.1, "rates": {"100 °C": {"prefactor_THz": 2300.0, "log10_of_the_rate_per_second": {"r²SCAN": -21.5, "HSE06": -21.6, "DD-PBE0": -22.4, "HISS": -25.6, "HSE06, relaxed": -21.6}, "range_in_decades": 4.1, "H's_rate_over_D's": 1.6}, "250 °C": {"prefactor_THz": 1600.0, "log10_of_the_rate_per_second": {"r²SCAN": -11.1, "HSE06": -11.2, "DD-PBE0": -11.7, "HISS": -14.0, "HSE06, relaxed": -11.2}, "range_in_decades": 2.9, "H's_rate_over_D's": 1.5}, "400 °C": {"prefactor_THz": 1300.0, "log10_of_the_rate_per_second": {"r²SCAN": -5.3, "HSE06": -5.4, "DD-PBE0": -5.8, "HISS": -7.6, "HSE06, relaxed": -5.4}, "range_in_decades": 2.3, "H's_rate_over_D's": 1.4}}, "notes": ["At the end, relaxing in HSE06 led to another structure, with a move of 0.5 Å, so that has no value.", "Its prefactor is unusually large, as the modes are much softer at the saddle. The harmonic rate may be too high."]}]}], "note_on_the_runs": "A run of rough relaxations has up to four, with the time of all and the steps of the longest.", "run_times": ["rough r²SCAN relaxations of a search, in our DFT code, 9 runs (174 atoms): 398 to 2,266 s each on 4 vCPUs (AMD EPYC, Intel Xeon).", "rough r²SCAN bands, with their saddles and descents, in our DFT code, 18 runs (174 atoms): 627 to 4,635 s each on 4 vCPUs (AMD EPYC, Intel Xeon).", "r²SCAN saddle search and single point, in our DFT code, 3 runs (174 atoms): 209 to 511 s each on 8 vCPUs (AMD EPYC, Intel Xeon).", "single points in HSE06, DD-PBE0, HISS, with the search for lower states, in our DFT code, 6 runs (174 atoms): 43 to 62 s each on one H100.", "HSE06 saddle search and single point, in our DFT code, 3 runs (174 atoms): 31 to 45 s each on one H100.", "r²SCAN relaxation and single point, in our DFT code, 3 runs (174 atoms): 189 to 193 s each on 8 vCPUs (AMD EPYC).", "HSE06 relaxation and single point, in our DFT code, 3 runs (174 atoms): 27 to 37 s each on one H100.", "the whole cell's rough r²SCAN force constants, by finite differences, in our DFT code, 4 runs (174 atoms): 195 to 234 s each on one H100.", "single point with r²SCAN, then the RPA, in our DFT code, 2 runs (174 atoms): 97 to 102 s each on one H100."]}